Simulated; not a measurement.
{"material": "amorphous Si₆₀Sr₄₀ oxynitride with 8% N", "family": "silicate, aluminate and oxynitride glasses", "design": {"Al": 0, "Mg": 0, "Sr": 40, "La": 0, "Y": 0, "Sc": 0, "Ta": 0, "Ti": 0, "nitrogen": 8}, "nominal_atomic_percent": {"Si": 23.64, "Sr": 15.76, "O": 55.76, "N": 4.85}, "method": "One small cell of this glass, which a learned potential quenched from the melt. r²SCAN in the DFT code relaxed the atoms without spin, in a cell whose volume the potential had set, and HSE06 was run on the result. A gap lies between a cell's highest filled and lowest empty levels at Γ, so tail and defect states count. The formation energy is from the elements' crystals and O₂ and N₂ molecules, with no correction. The quench is many orders of magnitude faster than any real melt's, and the glass has no hydrogen or pores, so a deposited film may be denser or lighter. This composition may crystallise, unmix or lose nitrogen when it is really melted.", "check_against_measurements": "None of these values has been checked against measurements.", "atoms_in_the_cell": {"N": 4, "O": 44, "Si": 19, "Sr": 12}, "shows_crystalline_order": false, "formation_energy_ev_per_atom": -2.92, "r2scan_gap_ev": 3.972, "hse06_gap_ev": 4.874, "relaxation": {"converged": true, "steps": 7, "energy_change_ev": -0.101, "largest_force_left_ev_per_angstrom": 0.044}, "structure_from_the_learned_potential": {"cubic_cell_side_angstrom": 10.56, "positions_angstrom": {"N": [[7.775, 5.154, 9.463], [8.782, 5.48, 1.467], [10.415, 4.2, 9.908], [5.329, 8.722, 3.742]], "O": [[0.824, 3.518, 7.415], [5.039, 5.359, 8.914], [7.29, 4.191, 4.621], [1.04, 7.683, 5.884], [6.819, 4.689, 7.052], [6.376, 7.841, 6.111], [2.536, 8.78, 4.053], [2.331, 5.38, 9.522], [7.054, 0.032, 5.04], [5.213, 10.111, 10.389], [3.408, 1.429, 0.509], [10.215, 10.403, 3.244], [7.521, 0.335, 7.929], [1.244, 1.879, 9.554], [8.208, 2.972, 0.586], [6.098, 2.892, 8.814], [4.738, 3.467, 5.038], [0.851, 6.014, 1.07], [10.101, 8.046, 2.026], [6.225, 0.61, 2.584], [3.626, 7.552, 8.867], [5.656, 4.009, 2.637], [7.937, 9.056, 3.095], [9.378, 4.963, 6.051], [3.786, 7.319, 5.674], [10.045, 2.59, 3.357], [3.481, 9.952, 7.833], [2.048, 3.59, 0.901], [3.998, 0.333, 4.754], [5.553, 6.089, 4.19], [2.052, 6.134, 3.937], [6.973, 7.675, 10.122], [9.626, 7.168, 10.154], [9.821, 0.196, 6.671], [3.607, 10.048, 2.151], [8.162, 2.482, 6.331], [8.951, 10.231, 0.857], [1.059, 1.238, 1.589], [1.636, 1.512, 4.185], [9.442, 1.953, 8.575], [8.59, 7.582, 7.981], [2.655, 9.483, 10.418], [1.191, 8.645, 8.444], [4.065, 6.404, 0.66]], "Si": [[2.287, 7.339, 4.951], [1.281, 4.781, 0.086], [8.77, 4.387, 0.136], [8.02, 4.147, 6.097], [6.614, 9.986, 3.622], [6.404, 4.443, 8.631], [8.133, 6.87, 9.377], [8.723, 1.226, 7.263], [5.295, 7.498, 5.012], [3.847, 10.393, 0.547], [1.88, 2.017, 0.46], [5.695, 4.444, 4.202], [3.825, 6.127, 9.669], [2.71, 8.949, 8.815], [9.868, 6.662, 1.151], [0.431, 1.326, 3.126], [3.908, 9.668, 3.741], [0.205, 2.924, 8.753], [9.278, 9.494, 2.226]], "Sr": [[2.382, 7.657, 1.842], [0.281, 6.266, 7.748], [7.778, 2.554, 2.858], [1.691, 10.32, 6.062], [5.568, 1.535, 6.478], [9.78, 9.647, 9.22], [7.027, 1.138, 10.296], [0.813, 3.985, 4.938], [6.285, 6.365, 1.636], [3.921, 2.156, 3.056], [8.633, 8.728, 5.744], [5.821, 8.797, 8.298]]}}, "structure_relaxed_by_dft": {"cubic_cell_side_angstrom": 10.56, "positions_angstrom": {"N": [[7.775, 5.177, 9.452], [8.791, 5.458, 1.469], [10.421, 4.201, 9.873], [5.325, 8.731, 3.768]], "O": [[0.835, 3.454, 7.372], [5.047, 5.355, 8.945], [7.302, 4.186, 4.625], [1.078, 7.692, 5.928], [6.793, 4.686, 7.047], [6.397, 7.795, 6.115], [2.542, 8.795, 4.075], [2.342, 5.374, 9.505], [7.061, 10.55, 5.071], [5.203, 10.115, 10.416], [3.397, 1.411, 0.494], [10.197, 10.41, 3.229], [7.511, 0.338, 7.929], [1.253, 1.883, 9.529], [8.209, 2.972, 0.533], [6.1, 2.896, 8.81], [4.76, 3.462, 5.01], [0.865, 6.025, 1.035], [10.097, 8.033, 2.023], [6.229, 0.631, 2.624], [3.638, 7.547, 8.871], [5.692, 4.024, 2.62], [7.932, 9.054, 3.091], [9.372, 4.951, 6.102], [3.804, 7.328, 5.679], [10.072, 2.591, 3.327], [3.437, 9.942, 7.865], [2.038, 3.586, 0.892], [4.014, 0.357, 4.765], [5.555, 6.082, 4.18], [2.064, 6.143, 3.957], [6.947, 7.689, 10.087], [9.601, 7.179, 10.148], [9.821, 0.204, 6.687], [3.607, 10.064, 2.173], [8.158, 2.486, 6.352], [8.921, 10.208, 0.849], [1.034, 1.233, 1.562], [1.647, 1.484, 4.158], [9.434, 1.96, 8.581], [8.59, 7.609, 7.968], [2.652, 9.432, 10.456], [1.174, 8.593, 8.503], [4.056, 6.411, 0.674]], "Si": [[2.307, 7.347, 4.972], [1.286, 4.781, 0.057], [8.771, 4.39, 0.115], [8.005, 4.152, 6.108], [6.618, 9.993, 3.636], [6.405, 4.444, 8.629], [8.116, 6.898, 9.354], [8.716, 1.229, 7.272], [5.309, 7.477, 5.022], [3.834, 10.371, 0.561], [1.879, 2.01, 0.446], [5.717, 4.444, 4.18], [3.834, 6.131, 9.681], [2.69, 8.917, 8.844], [9.866, 6.653, 1.137], [0.441, 1.316, 3.108], [3.91, 9.687, 3.762], [0.206, 2.912, 8.72], [9.267, 9.491, 2.214]], "Sr": [[2.381, 7.644, 1.887], [0.259, 6.256, 7.764], [7.814, 2.594, 2.819], [1.691, 10.371, 6.087], [5.577, 1.593, 6.486], [9.783, 9.658, 9.237], [6.993, 1.153, 10.288], [0.767, 3.97, 4.916], [6.297, 6.402, 1.624], [3.975, 2.168, 3.055], [8.621, 8.722, 5.748], [5.803, 8.821, 8.261]]}}, "run_times": ["a learned potential's quench at 7 K/ps in LAMMPS, 4 melts to a run, 4 runs (399 to 401 atoms): 2,078 to 3,689 s each on 4 vCPUs (AMD EPYC, Intel Xeon).", "a learned potential's quench of 6 small cells in LAMMPS (81 atoms): 128 s on 4 vCPUs (AMD EPYC).", "r²SCAN relaxation, 6 runs (79 to 81 atoms): 42 to 92 s each on 16 vCPUs (Intel Xeon).", "r²SCAN single point, 6 runs (79 to 81 atoms): 9 to 19 s each on 16 vCPUs (Intel Xeon).", "HSE06 single point, 6 runs (79 to 81 atoms): 11 to 42 s each on 16 vCPUs (AMD EPYC, Intel Xeon)."]}